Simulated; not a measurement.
{"material": "amorphous Si₃₇Al₃₆Sc₂₇ oxynitride with 25% N", "family": "silicate, aluminate and oxynitride glasses", "design": {"Al": 36, "Mg": 0, "Sr": 0, "La": 0, "Y": 0, "Sc": 27, "Ta": 0, "Ti": 0, "nitrogen": 25}, "nominal_atomic_percent": {"Si": 14.81, "Al": 14.41, "Sc": 10.81, "O": 44.97, "N": 14.99}, "method": "One small cell of this glass, which a learned potential quenched from the melt. r²SCAN in the DFT code relaxed the atoms without spin, in a cell whose volume the potential had set, and HSE06 was run on the result. A gap lies between a cell's highest filled and lowest empty levels at Γ, so tail and defect states count. The formation energy is from the elements' crystals and O₂ and N₂ molecules, with no correction. The quench is many orders of magnitude faster than any real melt's, and the glass has no hydrogen or pores, so a deposited film may be denser or lighter. This composition may crystallise, unmix or lose nitrogen when it is really melted.", "check_against_measurements": "None of these values has been checked against measurements.", "atoms_in_the_cell": {"Al": 11, "N": 12, "O": 36, "Sc": 9, "Si": 12}, "shows_crystalline_order": false, "formation_energy_ev_per_atom": -2.685, "r2scan_gap_ev": 3.428, "hse06_gap_ev": 4.52, "relaxation": {"converged": true, "steps": 7, "energy_change_ev": -0.097, "largest_force_left_ev_per_angstrom": 0.037}, "structure_from_the_learned_potential": {"cubic_cell_side_angstrom": 9.895, "positions_angstrom": {"Al": [[1.898, 3.855, 8.646], [1.446, 4.855, 1.362], [3.319, 1.373, 7.92], [0.347, 8.149, 7.855], [9.268, 5.689, 8.986], [4.911, 9.856, 5.665], [9.193, 6.266, 5.622], [4.609, 0.664, 2.325], [8.71, 0.917, 1.825], [6.546, 4.332, 8.55], [5.407, 2.745, 5.792]], "N": [[2.107, 3.558, 4.452], [7.757, 1.774, 3.21], [6.554, 1.09, 5.842], [8.302, 9.032, 1.744], [8.8, 1.751, 7.615], [6.414, 3.295, 7.143], [3.442, 2.873, 8.942], [9.199, 6.69, 7.458], [4.059, 9.712, 8.675], [1.516, 6.453, 5.226], [9.332, 7.03, 3.703], [8.229, 6.513, 0.42]], "O": [[1.546, 8.579, 3.23], [5.37, 8.306, 6.41], [6.108, 6.006, 8.447], [5.228, 3.538, 4.263], [8.31, 1.952, 0.487], [7.679, 4.438, 3.491], [1.708, 1.326, 7.125], [2.203, 9.204, 0.73], [2.122, 7.943, 8.15], [1.931, 4.513, 7.069], [4.021, 7.314, 0.121], [6.382, 1.052, 8.613], [5.42, 9.705, 1.09], [5.639, 4.094, 0.192], [0.728, 2.751, 9.303], [5.459, 0.311, 3.838], [5.285, 5.226, 2.348], [4.221, 6.165, 4.801], [7.833, 9.161, 4.402], [9.48, 8.779, 9.29], [3.046, 4.141, 1.34], [6.773, 8.491, 9.278], [8.35, 4.11, 8.952], [0.214, 1.564, 5.133], [9.685, 4.53, 5.402], [0.527, 0.97, 2.211], [4.754, 2.281, 1.634], [1.876, 6.092, 2.561], [0.02, 9.292, 6.596], [4.063, 1.649, 6.228], [0.047, 4.157, 2.138], [2.957, 0.738, 2.883], [6.898, 7.094, 2.842], [7.4, 6.35, 5.612], [3.218, 9.335, 5.364], [1.052, 5.266, 9.587]], "Sc": [[8.592, 5.664, 2.266], [6.113, 5.772, 4.244], [6.352, 3.314, 2.498], [3.321, 7.508, 6.08], [5.695, 6.396, 0.644], [3.512, 4.767, 3.454], [9.459, 3.11, 3.872], [2.312, 1.457, 4.925], [6.93, 7.347, 7.29]], "Si": [[5.616, 9.75, 9.39], [4.179, 3.304, 0.457], [1.148, 7.082, 3.671], [8.108, 8.154, 3.172], [7.063, 0.687, 4.28], [1.726, 9.798, 2.169], [3.076, 8.485, 9.405], [9.064, 2.575, 9.122], [7.11, 1.754, 7.321], [8.262, 8.217, 0.261], [0.146, 0.987, 6.686], [1.465, 4.7, 5.552]]}}, "structure_relaxed_by_dft": {"cubic_cell_side_angstrom": 9.895, "positions_angstrom": {"Al": [[1.891, 3.844, 8.64], [1.467, 4.856, 1.367], [3.325, 1.372, 7.912], [0.335, 8.166, 7.849], [9.283, 5.696, 8.985], [4.889, 9.834, 5.663], [9.18, 6.256, 5.639], [4.602, 0.654, 2.313], [8.704, 0.92, 1.813], [6.559, 4.33, 8.559], [5.418, 2.724, 5.793]], "N": [[2.15, 3.567, 4.469], [7.757, 1.764, 3.209], [6.558, 1.08, 5.845], [8.302, 9.036, 1.751], [8.805, 1.749, 7.631], [6.396, 3.273, 7.168], [3.45, 2.877, 8.932], [9.202, 6.699, 7.459], [4.05, 9.711, 8.683], [1.534, 6.463, 5.226], [9.324, 7.013, 3.713], [8.268, 6.522, 0.427]], "O": [[1.485, 8.592, 3.223], [5.361, 8.295, 6.418], [6.116, 5.998, 8.453], [5.229, 3.544, 4.274], [8.293, 1.959, 0.485], [7.69, 4.431, 3.479], [1.712, 1.352, 7.115], [2.178, 9.176, 0.723], [2.11, 7.951, 8.149], [1.912, 4.522, 7.07], [4.009, 7.305, 0.116], [6.383, 1.017, 8.608], [5.42, 9.687, 1.092], [5.644, 4.096, 0.199], [0.737, 2.733, 9.319], [5.444, 0.319, 3.84], [5.295, 5.232, 2.354], [4.242, 6.154, 4.808], [7.813, 9.144, 4.412], [9.455, 8.83, 9.271], [3.066, 4.139, 1.349], [6.758, 8.459, 9.281], [8.359, 4.114, 8.955], [0.218, 1.583, 5.139], [9.696, 4.529, 5.38], [0.525, 0.975, 2.171], [4.776, 2.27, 1.621], [1.886, 6.106, 2.558], [0.02, 9.316, 6.592], [4.065, 1.63, 6.212], [0.067, 4.17, 2.164], [2.949, 0.727, 2.865], [6.903, 7.094, 2.834], [7.391, 6.343, 5.627], [3.207, 9.305, 5.364], [1.069, 5.255, 9.589]], "Sc": [[8.607, 5.661, 2.264], [6.127, 5.799, 4.236], [6.335, 3.329, 2.529], [3.321, 7.506, 6.081], [5.682, 6.407, 0.622], [3.531, 4.811, 3.453], [9.435, 3.128, 3.87], [2.298, 1.506, 4.926], [6.931, 7.345, 7.279]], "Si": [[5.612, 9.723, 9.389], [4.181, 3.295, 0.459], [1.144, 7.083, 3.674], [8.109, 8.153, 3.175], [7.056, 0.678, 4.277], [1.716, 9.791, 2.156], [3.064, 8.484, 9.397], [9.075, 2.583, 9.127], [7.117, 1.74, 7.328], [8.274, 8.225, 0.266], [0.151, 1.009, 6.687], [1.47, 4.714, 5.546]]}}, "run_times": ["a learned potential's quench at 7 K/ps in LAMMPS, 4 melts to a run, 4 runs (397 to 402 atoms): 4,383 to 4,477 s each on 4 vCPUs (AMD EPYC).", "a learned potential's quench of 6 small cells in LAMMPS (80 atoms): 299 s on 4 vCPUs (AMD EPYC).", "r²SCAN relaxation, 6 runs (80 atoms): 32 to 200 s each on 16 vCPUs (AMD EPYC).", "r²SCAN single point, 6 runs (80 atoms): 7 to 13 s each on 16 vCPUs (AMD EPYC).", "HSE06 single point, 6 runs (80 atoms): 13 to 39 s each on 16 vCPUs (AMD EPYC)."]}